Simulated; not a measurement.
{"formula": "CsNaHgTe2", "space_group": "I-4m2", "property": "Bader charges", "method": {"name": "r²SCAN+rVV10, with Bader's analysis of the density", "program": "our DFT code", "known_error": "In our tests on over 100 crystals, our DFT code's and VASP's mean charges of an element differed by 0.01 e in the median, and by about 0.3 e at most, in perchlorates, where our DFT code's match a calculation with all the electrons."}, "notes": ["A Bader charge is not an oxidation state: in a salt it's usually smaller, and in an alloy it also counts how the atoms share the space.", "Our own script averages the atoms' charges, and gives any maximum of the density on a bond between two like atoms of a non-metal or metalloid to those atoms.", "The values leave out spin–orbit coupling.", "The remaining notes are on the crystal's structure and ground state.", "Without spin–orbit coupling, a narrow gap in r²SCAN+rVV10 of a compound of Sb, Te, Hg or Tl can be too wide as well as too narrow.", "With spin–orbit coupling a gap in r²SCAN+rVV10 is usually too narrow, so it needn't be nearer the real one than the gap without."], "structure": {"cell": {"a": 4.761, "c": 15.556}, "sites": [["Cs", "2a", 0, 0, 0], ["Na", "2c", 0, 0.5, 0.25], ["Hg", "2d", 0, 0.5, 0.75], ["Te", "4e", 0, 0, 0.3633]], "relaxed_in": "r²SCAN+rVV10", "starting_structure": "a guess, made by putting other elements into a known structure and scaling its cell"}, "values": {"mean_charges_e": {"Cs": 0.78, "Na": 0.82, "Hg": 0.04, "Te": -0.82}, "mean_basin_volumes_Å3": {"Cs": 40.3, "Na": 9.3, "Hg": 31.0, "Te": 47.9}}, "ground_state": {"method": "r²SCAN+rVV10", "program": "our DFT code", "energy_above_hull_meV_per_atom": 0, "magnetic_order": "none"}, "run_times": {"this_property": ["Our DFT code, r²SCAN+rVV10 single point with Bader charges (5 atoms, 243 k-points): 24 s on 4 vCPUs (Intel Xeon)."]}}